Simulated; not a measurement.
{"reaction": "Pt(acac)2 + N2O → PtO(acac)2 + N2", "what": "Oxidation in the gas: N2O gives its O to the metal.", "abbreviations": {"acac": "acetylacetonate, C5H7O2"}, "about": "One reaction of two uncharged molecules in the gas. The first is a precursor for atomic layer or chemical vapour deposition, a fragment of one or the product of its earlier exchanges, and the other a co-reactant, etchant, by-product or radical that it may meet. Such reactions run where doses overlap, and are only analogues of those on a surface. The reaction was listed by rule, so the same pair may react faster in another way, and its molecules may never have been made. Each is taken as a monomer, though some, such as BH3 and many of Al's, dimerise. Formulas show which atoms are joined, and no multiple bonds.", "method": {"program": "PySCF 2.15.1, in Gaussian basis sets with density fitting. Elements beyond Kr have scalar-relativistic core potentials, and lighter ones no relativity.", "search": "The learned potential OrbMol-v2 searched each molecule's shapes, conformers and spins. It sought the path from random guesses with the bonds half made, and by drawing the free molecules together, and followed each saddle down on both sides. Isomers of one complex are taken to interconvert freely.", "structures": "The lowest few forms of each molecule and the lowest path's saddles were relaxed in ωB97X-D3(BJ), in def2-TZVP with def2-SVP on C and H. So were that path's intermediates, and the reactants' complex and the deepest one where the potential binds them by over 34 kJ/mol, in one whole spin. That functional also gave the harmonic vibrations (by finite differences), the dipoles, the Mayer bond orders and the Hirshfeld charges, whose free atoms are spherical, spin-restricted Hartree–Fock ones.", "energies": "Single points on those structures in def2-TZVPD, with no counterpoise correction. ωB97M-V is the main method, and each molecule has the spin that is lowest in it. Open shells are unrestricted, and so is a singlet saddle, pair's complex or molecule with a partly filled d shell, where ωB97X-D3(BJ) finds that lower. Those states were tested for stability only in that functional, from which the others start. The d⁰ molecules of Cr, Ru and Os were tested too, unless a doubt says otherwise, but are taken as open shells only where all four functionals prefer that by 8 kJ/mol or more, since exact exchange favours it. Other singlet molecules are restricted and untested. r²SCAN has no exact exchange, and usually puts barriers too low. Spin–orbit coupling is left out, but for the levels of free O, OH and halogen atoms, which are from separate first-order PBE0 runs in our DFT code.", "thermal_terms": "Ideal gases at 1 bar, of rigid rotors with unscaled harmonic vibrations, each in one conformer. The entropy of modes under about 100 cm⁻¹ is damped by Grimme's formula. All the methods share these terms.", "rates": "Transition-state theory from the free reactants over each saddle, with Eckart's tunnelling. That is in series with their meeting, as hard spheres 5 Å across, and with the products' parting, by detailed balance with such a meeting (or for a single product, with its falling apart at kT/h). They're forward rates, in the limit of high pressure, with any complex in a steady state. An error of 10 kJ/mol changes one eightfold at 300 °C. The shared entropies' error can be tenfold too, and isn't in the spread."}, "known_errors": ["Against measurements on small molecules, ωB97M-V missed three of our five marks. Its reaction enthalpies are off by 7 kJ/mol on average (8%) in 27 cases with no transition metal, which passed, and by 20 (24%) in 14 with one, which missed. Its 16 rates of abstraction are off threefold on average, which passed. Its 12 other rates are off twentyfold, and their changes between like cases by 106%, which missed. The worst are its only two of transition metals: Ti(NMe2)4 with NH3 is ten million times too slow, for no known reason, and Fe(CO)4 with H2, which changes spin, 20,000 times too fast. Its 20 activation energies are off by 7 kJ/mol (42%), which missed. In that order CCSD(T), which lacks that Ti case, is off by 6%, 16%, elevenfold, eightfold and 21%. Four more cases have no calculated rate. Nearly all the rates are of silanes and germanes, and none is of Mo, W, Ru, Rh or Ir, nor of an exchange between centres, a silylation, an addition to an oxo or a transfer of O.", "In 47 random cases with a rate, most of them small, a separate search from other random starts gave one over ten times higher in 1 (2%), by 300,000 times, and over ten times lower in 2.", "DFT refines only the potential's lowest saddle for a stage, unless that fails. "], "molecules": {"Pt(acac)2": {"spin": "singlet", "charges_e": ["Pt +0.34"], "dipole_D": 0.0, "symmetry_number": 4}, "N2O": {"spin": "singlet", "reacting_bonds": ["N–O 1.18 Å, order 1.74"], "charges_e": ["N +0.22"], "dipole_D": 0.16, "symmetry_number": 1}, "PtO(acac)2": {"spin": "singlet", "other_spins_over_it_kJ_mol": {"triplet": {"ωB97M-V": 7.4, "PBE0-D3(BJ)": 1.6, "r²SCAN-D4": 3.7}}, "reacting_bonds": ["Pt–O 1.75 Å, order 1.73"], "charges_e": ["Pt +0.63"], "dipole_D": 6.17, "symmetry_number": 2}, "N2": {"spin": "singlet", "dipole_D": 0.0, "symmetry_number": 2}}, "reaction_enthalpy_at_298_K_kJ_mol": {"ωB97M-V": 75.8, "PW6B95-D3(BJ)": 91.3, "PBE0-D3(BJ)": 103.9, "r²SCAN-D4": 70.1, "range": "33.8 kJ/mol, 40% of their mean size", "signs": "agree"}, "of_which_zero_point_kJ_mol": -9.2, "reaction_entropy_at_298_K_J_mol_K": 7.5, "ωB97M-V_reaction_free_energy_at_1_bar_kJ_mol": {"100 °C": 73.3, "200 °C": 72.7, "300 °C": 72.0, "400 °C": 71.3}, "paths": [{"whole_spin": "singlet", "tries": 672, "path": "The lowest found. A lower one may exist.", "stages": [{"saddle_between": "the reactants' complex and the products' complex, by descents on the potential, whose saddle is like this one", "imaginary_mode_cm-1": "678i", "enthalpy_over_the_free_reactants_at_298_K_kJ_mol": {"ωB97M-V": 191.5, "PBE0-D3(BJ)": 205.2, "r²SCAN-D4": 171.9, "range": "33.3 kJ/mol, 18% of their mean size", "signs": "agree"}, "of_which_zero_point_kJ_mol": -8.8, "entropy_at_298_K_J_mol_K": -114.6, "parting": ["N–O 1.66 Å, order 0.51"], "forming": ["Pt–O 2.17 Å, order 0.53"], "charge_on_the_first_reactants_atoms_e": 0.25, "structure_Å": "Pt 0.00 0.00 0.00; C 2.08 0.44 3.67; H 2.72 -0.24 4.25; H 2.64 1.36 3.43; H 1.21 0.73 4.27; C 1.59 -0.19 2.39; O 0.92 0.60 1.65; C 1.90 -1.53 2.11; H 2.48 -2.07 2.86; C 1.55 -2.23 0.95; C 1.99 -3.66 0.77; H 2.54 -3.76 -0.18; H 2.63 -4.00 1.60; H 1.10 -4.30 0.71; O 0.87 -1.78 -0.03; C -2.44 3.44 -0.45; H -2.84 3.45 0.57; H -3.24 3.70 -1.16; H -1.65 4.20 -0.50; C -1.84 2.09 -0.73; O -0.86 1.79 0.03; C -2.37 1.29 -1.76; H -3.21 1.70 -2.32; C -1.88 0.04 -2.18; C -2.53 -0.66 -3.34; H -2.95 -1.62 -2.99; H -1.75 -0.90 -4.09; H -3.32 -0.06 -3.81; O -0.91 -0.60 -1.66; N -3.99 -0.99 2.48; N -3.00 -1.16 2.05; O -1.62 -0.81 1.19"}]}], "rates": {"°C": [100, 200, 300, 400], "log10_rate_constant_cm3_per_molecule_and_s": {"ωB97M-V": [-39.2, -33.5, -29.8, -27.1], "PBE0-D3(BJ)": [-41.1, -35.0, -31.0, -28.2], "r²SCAN-D4": [-36.5, -31.3, -28.0, -25.6], "range": [4.6, 3.7, 3.0, 2.6]}, "ωB97M-V_log10_chance_per_collision": [-29.7, -24.1, -20.4, -17.8], "ωB97M-V_limited_at_300_°C_by": "a saddle", "ωB97M-V_tunnelling_factor_at_the_highest_saddle": [1.4, 1.2, 1.1, 1.1]}, "doubts": ["N2O's saddles are easily missed. In 49 such reactions of carbonyls, half as many tries again raised three rates (6%) by two to six powers of ten, so a far faster path may exist.", "Some of these results are doubtful; see the notes after them."], "notes_on_the_results": {"doubts": ["The singlet saddle didn't converge in PW6B95-D3(BJ)."]}, "run_times": ["search over shapes, conformers and spins, with the learned potential OrbMol-v2, 2 runs (29 to 30 atoms): 132 to 145 s each on 16 vCPUs (AMD EPYC, Intel Xeon).", "ωB97X-D3(BJ) relaxations and vibrations, and single points in four functionals, in PySCF, 2 runs (29 to 30 atoms): 3,255 to 27,109 s each on 16 vCPUs (AMD EPYC).", "search over shapes, conformers and spins, with the learned potential OrbMol-v2, 2 runs (2 to 3 atoms): 12 to 19 s each on 4 vCPUs (AMD EPYC, Intel Xeon).", "ωB97X-D3(BJ) relaxations and vibrations, and single points in four functionals, in PySCF, 2 runs (2 to 3 atoms): 9 to 39 s each on 4 vCPUs (AMD EPYC).", "search for a reaction's path, with the learned potential OrbMol-v2, 3 runs (32 atoms): 3,695 to 4,235 s each on 16 vCPUs (AMD EPYC).", "ωB97X-D3(BJ) saddle search and vibrations, and single points in four functionals, in PySCF (32 atoms): 25,678 s on 32 vCPUs (Intel Xeon)."]}